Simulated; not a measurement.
{"formula": "Rb4MoF10", "space_group": "Cm", "property": "effective masses", "method": {"name": "r²SCAN without spin–orbit coupling or phonons, as the bare bands' conductivity masses, averaged over each edge's carriers at 300 K", "program": "The DFT code and BoltzTraP2 26.3.1"}, "notes": ["A carrier's mass is the harmonic mean over directions.", "The distance to the next band is the least at one k-point, among the states within 0.1 eV of the edge.", "A density-of-states mass gives the effective density of states at 300 K, and can lie under the conductivity mass where a band isn't parabolic.", "Values are capped at 50 mₑ. A heavier mass is only rough, and the interpolation's noise can make it far too light.", "Coordinates of k are in the reciprocal axes of the conventional cell.", "The remaining notes are on the crystal's structure and ground state.", "The gap of a halide in r²SCAN is typically 25 to 35% too narrow, by our tests."], "caution": "Some of these results are doubtful; see the notes after them.", "values": {"electron_mass_mₑ": "over 50", "electron_masses_by_direction_mₑ": {"along b": "over 50", "at 7° from a": "over 50", "at 7° from the normal to the ab plane": "over 50"}, "electron_density_of_states_mass_mₑ": 22, "effective_density_of_conduction_states_at_300_K_per_cm3": 2.6e+21, "conduction_bottom_at": "zone-boundary point k = (1, 0, 0)", "distance_to_the_next_conduction_band_eV": 2.04, "hole_mass_mₑ": 18, "hole_masses_by_direction_mₑ": {"along b": 5.9, "at 3° from c": "over 50", "at 3° from the normal to the bc plane": "over 50"}, "hole_density_of_states_mass_mₑ": 20, "effective_density_of_valence_states_at_300_K_per_cm3": 2.3e+21, "valence_top_at": "Γ", "distance_to_the_next_valence_band_eV": 0.1}, "structure": {"cell": {"a": 12.6, "b": 6.634, "c": 9.016, "beta": 129.89}, "sites": [["Rb", "2a", 0, 0, 0], ["Rb", "2a", 0.1408, 0, 0.5634], ["Rb", "2a", 0.3732, 0, 0.1652], ["Rb", "2a", 0.7671, 0, 0.4277], ["Mo", "2a", 0.5432, 0, 0.7456], ["F", "2a", 0.6299, 0, 0.0121], ["F", "2a", 0.6881, 0, 0.7306], ["F", "4b", 0.0661, 0.241, 0.2762], ["F", "4b", 0.139, 0.2391, 0.8508], ["F", "4b", 0.4124, 0.172, 0.7341], ["F", "4b", 0.458, 0.1725, 0.5201]], "relaxed_in": "r²SCAN", "starting_structure": "a guess, made by putting other elements into another crystal's structure, and relaxing or resizing it with learned potentials"}, "ground_state": {"method": "r²SCAN", "program": "dft", "energy_above_hull_meV_per_atom": 5, "magnetic_order": "none"}, "notes_on_the_results": {"notes": ["Electrons, whose edge lies at the zone-boundary point k = (1, 0, 0): 80 mₑ along b, 130 at 7° from a and 730 at 7° from the normal to the ab plane, with a harmonic mean of 140. Their density-of-states mass, with all bands and valleys, is 21.9 mₑ. At the edge's own wavevector, the next band lies 2.05 eV higher. Among the states within 0.1 eV of the edge, that vertical distance falls to about 2.04 eV.", "The valence band comes within 0.02 eV of its top at the zone-boundary point k = (1, 0, 0) too.", "Holes, whose edge lies at Γ: 5.92 mₑ along b, 6600 at 3° from c and 25000 at 3° from the normal to the bc plane, with a harmonic mean of 17.7. Their band comes within 0.02 eV of that edge at the zone-boundary point k = (1, 0, 0), where the gap counts as direct. Their density-of-states mass, with all bands and valleys, is 20.3 mₑ. At the edge's own wavevector, the next band lies 0.18 eV lower. Among the states within 0.1 eV of the edge, that vertical distance falls to about 0.10 eV.", "The gap of these bands, 1.25 eV, is well under HSE06's with spin–orbit coupling, 2.56, so their edges may be other states than the real ones, or have other shapes.", "The remaining notes are on the crystal's structure and ground state.", "The crystal's relaxation began in space group P1 with 15 atoms in the primitive cell, and ended within 0.03 Å of the higher symmetry of space group Cm."], "on_the_method": {"known_error": "We have no test on bands as narrow as its electrons' and holes', whose masses depend strongly on the functional, and whose real carriers often hop as small polarons."}}, "run_times": {"this_property": ["r²SCAN single point with band energies, 4 runs (15 atoms, 48 k-points): from 8 s (bands at 47 k-points) to 72 s (bands at 320 k-points) on 16 vCPUs, summing to 2.3 min.", "r²SCAN single point with band energies (15 atoms, 48 k-points, bands at 1 k-point): 29 s on 4 vCPUs (Intel Xeon).", "BoltzTraP2, band interpolation and Boltzmann transport (15 atoms, 7 bands, 113 irreducible k-points): 4 s on 4 vCPUs (Intel Xeon).", "Together these used 39 vCPU-minutes."]}}